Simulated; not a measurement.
{"material": "P4/nmm NdSF(001) on P31c Si₃N₄(10-10)", "family": "junctions of semiconductors and insulators", "design": {"substrate": "Si3N4 P31c", "film": "NdSF", "fit": 1}, "method": "One abrupt interface between two stoichiometric slabs in vacuum, at 0 K, with the film strained to the substrate. Indices are on the axes of each space group's standard setting. Each crystal was relaxed beforehand in r²SCAN+rVV10 in VASP. The learned potential PET-MAD ranked its faces and endings, and with D3 chose the arrangement, and but for magnetic metals and some other magnets set the film's thinning and inner displacements and each slab's far face, which DFT holds as they are. r²SCAN+rVV10 in our DFT code (PAW, 480 eV, dipole correction) relaxed up to 6 Å on each side of the interface, and the same atoms of each slab alone, for up to three pairs of endings. The values are those of the pair with the highest work of separation less the cost of its two cuts, which is the potential's less what the bare slabs gain in DFT. Band edges are those of the unstrained bulk crystals in HSE06, plus any spin–orbit shift from r²SCAN in VASP, lined up by the atoms' potentials in each slab's middle, and followed to the interface along any field there.", "check_against_measurements": {"summary": "The valence offsets were compared with published measurements on 103 pairs, whatever face was measured, and the conduction offsets on 40, many of them derived from measured gaps. They were 0.91 and 0.93 eV off (root mean square). Half of the valence offsets were within 0.38 eV, but 19 missed by over 1 eV, and the worst by 3.9 eV. Sorted afterwards, those with a face that is said to be made neutral by a partly filled plane, or with a warning of a field, did no better than predicting no change, and those with a gap of over 6 eV were about 1.2 eV off. The work and the dipole are unchecked. About a fifth of the library was added after this comparison: most of its magnets, ordered alloys and semimetals, every crystal of over 24 atoms, and those with Pr, Nd or a noble gas.", "properties": {"valence offset": {"bar": "missed, with a mean error in a change of 0.92 eV, against a bar of 0.35 and 1.76 for predicting no change", "least_change_taken_as_resolved": "0.95 eV"}, "conduction offset": {"bar": "missed, with a mean error in a change of 0.70 eV, against a bar of 0.35 and 1.42 for predicting no change", "least_change_taken_as_resolved": "0.95 eV"}}}, "warnings": ["The 4f electrons of Nd are held in the core, as for a trivalent atom, by pslibrary's PAW files with an added f projector that was set by agreement with VASP.", "Only those faces of Si₃N₄ that have small cells were tried, so it may have one of lower energy.", "In real NdSF, 4f levels can lie inside this gap, which may then be narrower, and neither code has them.", "Nothing tests how far the two crystals would react in time, or whether this interface could be grown. Other faces, endings or oxygen contents can give very different values."], "caution": "Some of these results are doubtful; see the notes after them.", "substrate": {"formula": "Si3N4", "space_group": "P31c", "lattice_lengths_A": [7.744, 7.744, 5.614], "face": "(10-10)", "cells_in_the_ending": 1, "outer_planes_before_relaxing": "Si, SiN at 0.7 Å, N₄ at 1.2 Å, Si at 1.7 Å (the cut goes through a plane of Si₂, and leaves it partly filled, with Si)", "on_the_relaxed_bare_face": "each element's outermost atom lies at a depth of 0.0 Å for Si and 0.1 Å for N", "hse06_gap_eV": 6.14, "r2scan_rvv10_gap_without_spin_orbit_coupling_eV": 5.31, "spin_orbit_coupling_included": false, "bare_ionisation_energy_eV": 6.66, "bare_electron_affinity_eV": 0.52}, "film": {"formula": "NdSF", "space_group": "P4/nmm", "lattice_lengths_A": [3.932, 3.932, 6.899], "face": "(001)", "cells_in_the_ending": 1, "outer_planes_before_relaxing": "S, Nd at 0.9 Å, F₂ at 2.4 Å", "on_the_relaxed_bare_face": "each element's outermost atom lies at a depth of 0.0 Å for S, 1.0 Å for Nd and 2.6 Å for F", "note": "The lattice lengths are the unstrained crystal's, and the bare levels the strained film's.", "hse06_gap_eV": 2.05, "r2scan_rvv10_gap_without_spin_orbit_coupling_eV": 1.61, "spin_orbit_coupling_included": true, "bare_ionisation_energy_eV": 6.97, "bare_electron_affinity_eV": 4.91}, "fit": "6 cells of NdSF(001) on 2 of Si₃N₄(10-10), with [100] along [1-210], in 86.9 Å² and 276 atoms; the film is strained by −1.5% and −4.8% in the plane and +3.7% along its normal", "values": {"valence_offset_eV": -0.37, "conduction_offset_eV": -4.45, "work_of_separation_J_per_m2": 0.96, "shortest_distance_across_A": 2.22, "interface_dipole_eV": -0.06, "alignment": "staggered (type II), with the lower conduction edge in NdSF and the higher valence edge in Si₃N₄"}, "standard_errors": {}, "definitions": {"valence_offset_eV": "The film's valence edge less the substrate's.", "conduction_offset_eV": "The film's conduction edge less the substrate's.", "work_of_separation_J_per_m2": "The energy to part the interface into two relaxed slabs, with the film still strained.", "shortest_distance_across_A": "The shortest distance between an atom of the substrate and one of the film.", "interface_dipole_eV": "How far joining raises the film's levels against the substrate's, from where a common vacuum level puts them."}, "search": ["the learned potential PET-MAD, with D3's dispersion, relaxed 32 placings of 2 pairs of endings, and has a work of separation of 0.98 J/m² for this one", "Si₃N₄ ends, before relaxing and in one cell of its face, in Si, SiN at 0.7 Å, N₄ at 1.2 Å, Si at 1.7 Å (the cut goes through a plane of Si₂, and leaves it partly filled, with Si)", "NdSF ends, before relaxing and in one cell of its face, in S, Nd at 0.9 Å, F₂ at 2.4 Å", "the potential has no spin, and was given La in place of Nd"], "other_endings": ["in the same DFT with Si₃N₄ ending in N₂, Si₂N at 0.5 Å, Si at 1.1 Å, Si at 1.7 Å (the cut goes through a plane of N₄, and leaves it partly filled, with N₂), which ranks 0.73 J/m² behind: valence offset +0.37 eV, conduction offset −3.72 eV, dipole −1.10 eV and work of separation 0.47 J/m², with a bare ionisation energy of 8.44 eV for Si₃N₄ and S–N nearest across (its joined cell's furthest atom, of N, moved 1.34 Å; less sure, for a rearranged joined cell and a rearranged bare slab)"], "bonding": "shortest distance across 2.22 Å (Nd–N, the film's atom first); contacts within 1.17 times their covalent radii and 0.7 Å of both atoms' shortest: Nd–N 1.2 per nm² at 2.22 Å, S–Si 2.3 per nm² at 2.26 Å", "structure": {"cell_A": [[0.0, 7.744, 0.0], [-11.227, 0.0, 0.0], [0.0, 0.0, 56.0]], "symbols": "Si Si N N N N N Si Si Si Si N N N N N N Si Si Si Si N N N N N Si Si Si Si N N N N N Si Si Si Si N N N N N N Si Si Si Si N N N N N Si Si Si Si N N N N N Si Si Si Si N N N N N N Si Si Si Si N N N N N Si Si Si Si N N N N N Si Si Si Si N N N N N N Si Si Si Si N N N N N Si Si Si Si N N N N N Si Si Si Si N N N N N N Si Si Si Si N N N N N Si Si Si Si N N N N N Si Si Si Si N N N N N N Si Si Si Si N N N N N Si Si S Nd F F Nd S S Nd F F Nd S S Nd F F Nd S S Nd F F Nd S S Nd F F Nd S S Nd F F Nd S S Nd F F Nd S S Nd F F Nd S S Nd F F Nd S S Nd F F Nd S S Nd F F Nd S S Nd F F Nd S S Nd F F Nd S S Nd F F Nd S S Nd F F Nd S S Nd F F Nd S S Nd F F Nd S S Nd F F Nd S", "substrate_atoms": 168, "positions_from_the_learned_potential_A": [[-0.04, 0.75, 7.31], [-2.97, 2.34, 7.93], [-4.02, 1.05, 7.45], [-1.34, 1.63, 7.78], [-3.43, 3.83, 7.58], [-5.53, 6.88, 7.8], [-2.66, 6.31, 8.15], [-3.93, 7.31, 8.41], [-1.16, 6.42, 8.92], [-1.21, 1.58, 9.6], [-2.96, 4.72, 8.9], [-1.27, 4.86, 9.59], [-2.72, 2.3, 9.75], [-4.03, 7.73, 10.08], [-1.15, 7.7, 10.09], [-5.45, 2.43, 10.09], [-4.15, 4.97, 10.21], [-0.03, 4.11, 10.52], [-4.01, 1.61, 10.61], [-4.0, 6.41, 11.16], [-1.17, 7.4, 11.76], [-5.39, 6.51, 12.18], [-2.6, 6.5, 12.16], [-0.32, 3.87, 12.25], [-4.08, 1.69, 12.33], [-1.28, 1.16, 12.64], [-0.0, 2.3, 12.91], [-0.0, 5.22, 13.29], [-2.81, 1.35, 13.46], [-2.81, 6.17, 13.84], [-4.08, 5.03, 14.11], [-1.28, 5.56, 14.42], [-3.12, 7.74, 14.49], [-5.4, 2.66, 14.59], [-2.59, 2.63, 14.61], [-3.97, 3.56, 15.03], [-1.17, 2.56, 15.6], [-1.17, 5.5, 16.15], [-2.81, 0.22, 16.18], [-1.28, 1.03, 16.42], [-2.59, 6.32, 16.7], [-3.97, 3.87, 16.73], [-1.16, 3.87, 16.73], [-5.4, 6.32, 16.75], [-4.08, 1.03, 17.03], [-0.0, 0.22, 17.28], [-3.97, 5.5, 17.3], [-3.97, 2.56, 17.85], [-1.17, 3.56, 18.43], [-5.4, 2.63, 18.84], [-2.59, 2.66, 18.86], [-0.32, 0.0, 18.96], [-4.08, 5.56, 19.04], [-1.28, 5.03, 19.34], [-0.0, 6.17, 19.61], [-0.0, 1.35, 20.0], [-2.81, 5.22, 20.16], [-2.81, 2.3, 20.55], [-4.08, 1.16, 20.82], [-1.26, 1.71, 21.11], [-3.13, 3.89, 21.2], [-5.39, 6.5, 21.28], [-2.56, 6.5, 21.28], [-3.96, 7.39, 21.67], [-1.17, 6.45, 22.34], [-1.09, 1.7, 22.86], [-2.79, 4.13, 22.91], [-1.31, 4.98, 23.26], [-2.58, 2.47, 23.31], [-3.96, 7.69, 23.34], [-1.2, 0.05, 23.41], [-5.46, 2.32, 23.55], [-4.03, 4.89, 23.85], [-0.06, 4.46, 24.5], [-3.91, 1.58, 23.77], [-3.96, 6.47, 24.56], [-1.16, 7.32, 25.09], [-5.52, 6.27, 25.27], [-2.78, 6.92, 25.71], [-0.47, 3.75, 25.99], [-4.07, 1.67, 25.51], [-1.24, 1.0, 26.1], [-0.05, 2.22, 26.29], [-2.92, 0.79, 26.36], [-5.66, 0.75, 7.31], [-8.59, 2.34, 7.93], [-9.63, 1.05, 7.45], [-6.95, 1.63, 7.78], [-9.04, 3.83, 7.58], [-11.15, 6.88, 7.8], [-8.28, 6.31, 8.15], [-9.55, 7.31, 8.41], [-6.77, 6.42, 8.92], [-6.82, 1.58, 9.6], [-8.57, 4.72, 8.9], [-6.88, 4.86, 9.59], [-8.33, 2.3, 9.75], [-9.64, 7.73, 10.08], [-6.77, 7.7, 10.09], [-11.06, 2.43, 10.09], [-9.76, 4.97, 10.21], [-5.64, 4.11, 10.52], [-9.63, 1.61, 10.61], [-9.61, 6.41, 11.16], [-6.79, 7.4, 11.76], [-11.0, 6.51, 12.18], [-8.21, 6.5, 12.16], [-5.93, 3.87, 12.25], [-9.7, 1.69, 12.33], [-6.89, 1.16, 12.64], [-5.61, 2.3, 12.91], [-5.61, 5.22, 13.29], [-8.42, 1.35, 13.46], [-8.42, 6.17, 13.84], [-9.7, 5.03, 14.11], [-6.89, 5.56, 14.42], [-8.74, 7.74, 14.49], [-11.01, 2.66, 14.59], [-8.2, 2.63, 14.61], [-9.59, 3.56, 15.03], [-6.78, 2.56, 15.6], [-6.78, 5.5, 16.15], [-8.42, 0.22, 16.18], [-6.89, 1.03, 16.42], [-8.2, 6.32, 16.7], [-9.58, 3.87, 16.73], [-6.78, 3.87, 16.73], [-11.01, 6.32, 16.75], [-9.7, 1.03, 17.03], [-5.61, 0.22, 17.28], [-9.59, 5.5, 17.3], [-9.59, 2.56, 17.85], [-6.78, 3.56, 18.43], [-11.01, 2.63, 18.84], [-8.2, 2.66, 18.86], [-5.93, 0.0, 18.96], [-9.7, 5.56, 19.04], [-6.89, 5.03, 19.34], [-5.61, 6.17, 19.61], [-5.61, 1.35, 20.0], [-8.42, 5.22, 20.16], [-8.42, 2.3, 20.55], [-9.7, 1.16, 20.82], [-6.88, 1.7, 21.1], [-8.71, 3.88, 21.23], [-11.01, 6.52, 21.3], [-8.21, 6.51, 21.28], [-9.6, 7.43, 21.75], [-6.81, 6.41, 22.26], [-6.83, 1.61, 22.81], [-8.44, 4.1, 22.95], [-6.92, 4.96, 23.2], [-8.21, 2.44, 23.43], [-9.6, 0.02, 23.42], [-6.84, 7.72, 23.33], [-11.04, 2.55, 23.56], [-9.61, 4.9, 23.91], [-5.69, 4.73, 24.42], [-9.67, 1.67, 23.97], [-9.64, 6.47, 24.62], [-6.81, 7.29, 25.0], [-11.16, 6.23, 25.29], [-8.35, 6.93, 25.72], [-6.07, 3.74, 25.77], [-9.7, 1.62, 25.77], [-6.75, 1.05, 25.85], [-5.69, 2.2, 25.28], [-8.36, 0.8, 26.4], [-5.65, 7.42, 48.69], [-3.78, 5.48, 47.66], [-5.65, 5.48, 45.96], [-3.78, 7.41, 45.96], [-5.66, 7.42, 44.28], [-3.78, 5.48, 43.31], [-5.66, 7.42, 41.26], [-3.78, 5.48, 40.33], [-5.66, 5.48, 38.71], [-3.78, 7.42, 38.71], [-5.66, 7.42, 37.09], [-3.78, 5.48, 36.16], [-5.66, 7.42, 34.11], [-3.8, 5.46, 33.12], [-5.65, 5.61, 31.52], [-3.71, 7.43, 31.38], [-5.66, 7.34, 29.89], [-3.75, 5.52, 28.71], [-1.91, 7.42, 48.69], [-0.04, 5.48, 47.66], [-1.91, 5.48, 45.96], [-0.04, 7.41, 45.96], [-1.91, 7.42, 44.28], [-0.04, 5.48, 43.31], [-1.91, 7.42, 41.26], [-0.04, 5.48, 40.33], [-1.91, 5.48, 38.71], [-0.04, 7.42, 38.71], [-1.91, 7.42, 37.09], [-0.04, 5.48, 36.16], [-1.91, 7.42, 34.11], [-0.05, 5.48, 33.22], [-1.89, 5.49, 31.44], [-0.06, 7.44, 31.49], [-1.84, 7.35, 29.79], [-0.02, 5.48, 28.81], [-9.4, 7.42, 48.69], [-7.53, 5.48, 47.66], [-9.39, 5.48, 45.96], [-7.53, 7.41, 45.96], [-9.4, 7.42, 44.28], [-7.53, 5.48, 43.31], [-9.4, 7.42, 41.26], [-7.53, 5.48, 40.33], [-9.4, 5.48, 38.71], [-7.53, 7.42, 38.71], [-9.4, 7.42, 37.09], [-7.53, 5.48, 36.16], [-9.4, 7.42, 34.11], [-7.5, 5.46, 33.15], [-9.42, 5.5, 31.5], [-7.58, 7.44, 31.41], [-9.48, 7.37, 29.87], [-7.58, 5.55, 28.76], [-5.65, 3.55, 48.69], [-3.78, 1.61, 47.66], [-5.65, 1.61, 45.96], [-3.78, 3.54, 45.96], [-5.66, 3.54, 44.28], [-3.78, 1.61, 43.31], [-5.66, 3.55, 41.26], [-3.78, 1.61, 40.33], [-5.66, 1.61, 38.71], [-3.78, 3.55, 38.71], [-5.66, 3.55, 37.09], [-3.78, 1.61, 36.16], [-5.66, 3.55, 34.11], [-3.8, 1.63, 33.1], [-5.65, 1.49, 31.39], [-3.68, 3.51, 31.48], [-5.7, 3.72, 27.96], [-3.64, 1.38, 28.39], [-1.91, 3.55, 48.69], [-0.04, 1.61, 47.66], [-1.91, 1.61, 45.96], [-0.04, 3.54, 45.96], [-1.91, 3.54, 44.28], [-0.04, 1.61, 43.31], [-1.91, 3.55, 41.26], [-0.04, 1.61, 40.33], [-1.91, 1.61, 38.71], [-0.04, 3.55, 38.71], [-1.91, 3.55, 37.09], [-0.04, 1.61, 36.16], [-1.91, 3.55, 34.11], [-0.05, 1.61, 33.2], [-1.88, 1.59, 31.33], [-0.06, 3.53, 31.45], [-1.96, 3.58, 29.8], [-11.2, 1.77, 28.64], [-9.4, 3.55, 48.69], [-7.53, 1.61, 47.66], [-9.39, 1.61, 45.96], [-7.53, 3.54, 45.96], [-9.4, 3.54, 44.28], [-7.53, 1.61, 43.31], [-9.4, 3.55, 41.26], [-7.53, 1.61, 40.33], [-9.4, 1.61, 38.71], [-7.53, 3.55, 38.71], [-9.4, 3.55, 37.09], [-7.53, 1.61, 36.16], [-9.4, 3.55, 34.11], [-7.5, 1.63, 33.13], [-9.43, 1.59, 31.41], [-7.59, 3.52, 31.51], [-9.36, 3.6, 29.91], [-7.8, 1.46, 28.47]], "relaxed_positions_A": [[-0.04, 0.75, 7.31], [-2.97, 2.34, 7.93], [-4.02, 1.05, 7.45], [-1.34, 1.63, 7.78], [-3.43, 3.83, 7.58], [-5.53, 6.88, 7.8], [-2.66, 6.31, 8.15], [-3.93, 7.31, 8.41], [-1.16, 6.42, 8.92], [-1.21, 1.58, 9.6], [-2.96, 4.72, 8.9], [-1.27, 4.86, 9.59], [-2.72, 2.3, 9.75], [-4.03, 7.73, 10.08], [-1.15, 7.7, 10.09], [-5.45, 2.43, 10.09], [-4.15, 4.97, 10.21], [-0.03, 4.11, 10.52], [-4.01, 1.61, 10.61], [-4.0, 6.41, 11.16], [-1.17, 7.4, 11.76], [-5.39, 6.51, 12.18], [-2.6, 6.5, 12.16], [-0.32, 3.87, 12.25], [-4.08, 1.69, 12.33], [-1.28, 1.16, 12.64], [-0.0, 2.3, 12.91], [-0.0, 5.22, 13.29], [-2.81, 1.35, 13.46], [-2.81, 6.17, 13.84], [-4.08, 5.03, 14.11], [-1.28, 5.56, 14.42], [-3.12, 7.74, 14.49], [-5.4, 2.66, 14.59], [-2.59, 2.63, 14.61], [-3.97, 3.56, 15.03], [-1.17, 2.56, 15.6], [-1.17, 5.5, 16.15], [-2.81, 0.22, 16.18], [-1.28, 1.03, 16.42], [-2.59, 6.32, 16.7], [-3.97, 3.87, 16.73], [-1.16, 3.87, 16.73], [-5.4, 6.32, 16.75], [-4.08, 1.03, 17.03], [-0.0, 0.22, 17.28], [-3.97, 5.5, 17.3], [-3.97, 2.56, 17.85], [-1.17, 3.56, 18.43], [-5.4, 2.63, 18.84], [-2.59, 2.66, 18.86], [-0.32, 0.0, 18.96], [-4.08, 5.56, 19.04], [-1.28, 5.03, 19.34], [-0.0, 6.17, 19.61], [-0.0, 1.35, 20.0], [-2.81, 5.22, 20.16], [-2.81, 2.3, 20.55], [-4.08, 1.16, 20.82], [-1.25, 1.72, 21.13], [-3.1, 3.89, 21.23], [-5.4, 6.5, 21.29], [-2.57, 6.51, 21.28], [-3.97, 7.39, 21.69], [-1.18, 6.44, 22.32], [-1.15, 1.65, 22.86], [-2.79, 4.14, 22.94], [-1.32, 5.01, 23.29], [-2.58, 2.47, 23.34], [-3.95, 7.71, 23.35], [-1.23, 0.02, 23.39], [-5.47, 2.36, 23.58], [-4.03, 4.91, 23.89], [-0.13, 4.77, 24.62], [-3.92, 1.6, 23.8], [-3.95, 6.5, 24.6], [-1.18, 7.39, 25.1], [-5.5, 6.33, 25.31], [-2.76, 6.96, 25.74], [-0.55, 3.85, 25.94], [-4.08, 1.68, 25.54], [-1.26, 1.12, 26.02], [-0.12, 2.33, 25.58], [-2.91, 0.84, 26.38], [-5.66, 0.75, 7.31], [-8.59, 2.34, 7.93], [-9.63, 1.05, 7.45], [-6.95, 1.63, 7.78], [-9.04, 3.83, 7.58], [-11.15, 6.88, 7.8], [-8.28, 6.31, 8.15], [-9.55, 7.31, 8.41], [-6.77, 6.42, 8.92], [-6.82, 1.58, 9.6], [-8.57, 4.72, 8.9], [-6.88, 4.86, 9.59], [-8.33, 2.3, 9.75], [-9.64, 7.73, 10.08], [-6.77, 7.7, 10.09], [-11.06, 2.43, 10.09], [-9.76, 4.97, 10.21], [-5.64, 4.11, 10.52], [-9.63, 1.61, 10.61], [-9.61, 6.41, 11.16], [-6.79, 7.4, 11.76], [-11.0, 6.51, 12.18], [-8.21, 6.5, 12.16], [-5.93, 3.87, 12.25], [-9.7, 1.69, 12.33], [-6.89, 1.16, 12.64], [-5.61, 2.3, 12.91], [-5.61, 5.22, 13.29], [-8.42, 1.35, 13.46], [-8.42, 6.17, 13.84], [-9.7, 5.03, 14.11], [-6.89, 5.56, 14.42], [-8.74, 7.74, 14.49], [-11.01, 2.66, 14.59], [-8.2, 2.63, 14.61], [-9.59, 3.56, 15.03], [-6.78, 2.56, 15.6], [-6.78, 5.5, 16.15], [-8.42, 0.22, 16.18], [-6.89, 1.03, 16.42], [-8.2, 6.32, 16.7], [-9.58, 3.87, 16.73], [-6.78, 3.87, 16.73], [-11.01, 6.32, 16.75], [-9.7, 1.03, 17.03], [-5.61, 0.22, 17.28], [-9.59, 5.5, 17.3], [-9.59, 2.56, 17.85], [-6.78, 3.56, 18.43], [-11.01, 2.63, 18.84], [-8.2, 2.66, 18.86], [-5.93, 0.0, 18.96], [-9.7, 5.56, 19.04], [-6.89, 5.03, 19.34], [-5.61, 6.17, 19.61], [-5.61, 1.35, 20.0], [-8.42, 5.22, 20.16], [-8.42, 2.3, 20.55], [-9.7, 1.16, 20.82], [-6.88, 1.71, 21.11], [-8.71, 3.89, 21.24], [-11.01, 6.52, 21.3], [-8.2, 6.51, 21.28], [-9.59, 7.41, 21.72], [-6.81, 6.43, 22.29], [-6.82, 1.63, 22.82], [-8.46, 4.13, 22.97], [-6.95, 5.0, 23.27], [-8.22, 2.46, 23.41], [-9.55, -0.02, 23.4], [-6.82, 7.75, 23.36], [-11.09, 2.32, 23.76], [-9.66, 4.92, 23.94], [-5.7, 4.77, 24.48], [-9.57, 1.6, 23.96], [-9.58, 6.51, 24.63], [-6.78, 7.35, 25.04], [-11.12, 6.38, 25.34], [-8.33, 6.98, 25.74], [-6.05, 3.79, 25.84], [-9.69, 1.66, 25.74], [-6.77, 1.12, 25.91], [-5.69, 2.25, 25.31], [-8.39, 0.85, 26.42], [-5.76, 7.2, 48.56], [-3.89, 5.26, 47.53], [-5.76, 5.27, 45.83], [-3.89, 7.2, 45.83], [-5.76, 7.2, 44.15], [-3.89, 5.27, 43.18], [-5.76, 7.2, 41.13], [-3.89, 5.27, 40.2], [-5.76, 5.27, 38.57], [-3.89, 7.2, 38.58], [-5.76, 7.2, 36.95], [-3.89, 5.27, 36.03], [-5.76, 7.2, 33.98], [-3.91, 5.24, 33.03], [-5.76, 5.41, 31.5], [-3.84, 7.22, 31.35], [-5.76, 7.12, 29.89], [-3.86, 5.3, 28.77], [-2.02, 7.2, 48.56], [-0.15, 5.26, 47.53], [-2.02, 5.27, 45.83], [-0.15, 7.2, 45.83], [-2.02, 7.2, 44.15], [-0.15, 5.27, 43.18], [-2.02, 7.2, 41.13], [-0.15, 5.27, 40.2], [-2.02, 5.27, 38.57], [-0.15, 7.2, 38.58], [-2.02, 7.2, 36.95], [-0.15, 5.27, 36.03], [-2.02, 7.2, 33.98], [-0.15, 5.27, 33.12], [-2.01, 5.27, 31.44], [-0.16, 7.2, 31.5], [-1.94, 7.15, 29.87], [-0.14, 5.27, 28.89], [-9.5, 7.2, 48.56], [-7.63, 5.26, 47.53], [-9.5, 5.27, 45.83], [-7.63, 7.2, 45.83], [-9.51, 7.2, 44.15], [-7.63, 5.27, 43.18], [-9.51, 7.2, 41.13], [-7.63, 5.27, 40.2], [-9.5, 5.27, 38.57], [-7.63, 7.2, 38.58], [-9.51, 7.2, 36.95], [-7.63, 5.27, 36.03], [-9.51, 7.2, 33.98], [-7.61, 5.24, 33.04], [-9.52, 5.28, 31.47], [-7.68, 7.23, 31.37], [-9.59, 7.17, 29.91], [-7.7, 5.33, 28.8], [-5.76, 3.33, 48.56], [-3.89, 1.39, 47.53], [-5.76, 1.39, 45.83], [-3.89, 3.33, 45.83], [-5.76, 3.33, 44.15], [-3.89, 1.39, 43.18], [-5.76, 3.33, 41.13], [-3.89, 1.39, 40.2], [-5.76, 1.4, 38.57], [-3.89, 3.33, 38.58], [-5.76, 3.33, 36.95], [-3.89, 1.39, 36.03], [-5.76, 3.33, 33.98], [-3.91, 1.41, 33.01], [-5.75, 1.26, 31.35], [-3.79, 3.3, 31.44], [-5.82, 3.54, 28.04], [-3.7, 1.24, 28.46], [-2.02, 3.33, 48.56], [-0.15, 1.39, 47.53], [-2.02, 1.39, 45.83], [-0.15, 3.33, 45.83], [-2.02, 3.33, 44.15], [-0.15, 1.39, 43.18], [-2.02, 3.33, 41.13], [-0.15, 1.39, 40.2], [-2.02, 1.4, 38.57], [-0.15, 3.33, 38.58], [-2.02, 3.33, 36.95], [-0.15, 1.39, 36.03], [-2.02, 3.33, 33.98], [-0.15, 1.4, 33.09], [-2.04, 1.37, 31.39], [-0.17, 3.34, 31.47], [-2.04, 3.35, 29.87], [-11.35, 1.41, 28.94], [-9.5, 3.33, 48.56], [-7.63, 1.39, 47.53], [-9.5, 1.39, 45.83], [-7.63, 3.33, 45.83], [-9.51, 3.33, 44.15], [-7.63, 1.39, 43.18], [-9.51, 3.33, 41.13], [-7.63, 1.39, 40.2], [-9.5, 1.4, 38.57], [-7.63, 3.33, 38.58], [-9.51, 3.33, 36.95], [-7.63, 1.39, 36.03], [-9.51, 3.33, 33.98], [-7.61, 1.41, 33.03], [-9.5, 1.38, 31.44], [-7.72, 3.3, 31.46], [-9.51, 3.36, 29.93], [-7.88, 1.3, 28.57]], "largest_force_eV_per_A": 0.072}, "notes_on_the_results": {"warnings": ["Alone, the slab of Si₃N₄ has states deep in its gap, as a face that isn't fully reconstructed does. Its bare levels, the dipole and the work may therefore be far from a real surface's, and so may the line-up where the crystals hardly bond.", "In the slab of NdSF, the elements' potentials have shifted from the bulk's by amounts that differ by 0.32 eV, and their mean places its edges.", "The joined cell has rearranged, moving an atom of Nd in NdSF by 1.8 Å, and another search could end elsewhere.", "The crystals have begun to react or mix, and the values include that. These atoms have lost at least half of their shortest bonds to their own crystal, and are bonded to the other: 1 Nd of NdSF (from F to N)."]}, "run_times": ["structure search with the learned potential PET-MAD and D3 (276 atoms): 1,008 s on 16 vCPUs (AMD EPYC).", "r²SCAN+rVV10 potentials and edges of a bulk crystal in our DFT code, 2 runs (6 to 28 atoms): 4 to 8 s each on 16 vCPUs (AMD EPYC).", "HSE06 band edges of a bulk crystal in our DFT code (28 atoms): 12 s on 16 vCPUs (AMD EPYC).", "HSE06 band edges of a bulk crystal in our DFT code (6 atoms): 16 s on 16 vCPUs (AMD EPYC).", "r²SCAN+rVV10 relaxation of a slab in our DFT code, 5 runs (108 to 276 atoms): 79 to 1,947 s each on 16 vCPUs (Intel Xeon).", "r²SCAN+rVV10 single point of a slab in our DFT code, 5 runs (108 to 276 atoms): 49 to 363 s each on 16 vCPUs (AMD EPYC, Intel Xeon)."]}